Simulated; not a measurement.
{"formula": "Gd2GePo", "space_group": "R-3m", "property": "magnetic ground state among collinear orders", "method": {"name": "r²SCAN+rVV10", "program": "dft", "known_error": "On compounds whose moments are Gd's in our tests, it told rightly whether a magnet has a net moment or is an antiferromagnet in 74 of 88, and gave a net moment to 14 of the 68 antiferromagnets."}, "notes": ["The moments are spins alone, and a site's is that within a sphere whose radius is about 0.4 of its atom's shortest bond.", "The values with spin–orbit coupling rest on a further run, with no atom moved and the spins started along c. All the others leave it out.", "Nearly all the compounds of Po from which the hull is built are copies of like elements' compounds, so a missing competing phase is likelier than usual."], "caution": "Some of these results are doubtful; see the notes after them.", "structure": {"cell": {"a": 4.304, "c": 21.846}, "sites": [["Gd", "6c", 0, 0, 0.262], ["Ge", "3a", 0, 0, 0], ["Po", "3b", 0, 0, 0.5]], "relaxed_in": "r²SCAN+rVV10", "starting_structure": "a guess, made by putting other elements into another crystal's structure, with its cell estimated from like compounds, by learned potentials and a fit to DFT's volumes"}, "values": {"magnetic_order": "antiferromagnetic", "kind_of_order_is_decided_in_this_method": true, "net_moment_μB_per_formula_unit": 0.0, "site_moments_μB": {"Gd": [7.07, -7.07]}, "with_spin_orbit": {"sizes_of_spin_moments_μB": {"Gd": 7.04}}, "without_it_on_the_same_k_points": {"sizes_of_spin_moments_μB": {"Gd": 7.07}}, "list_of_orders": [{"order": "the ground state's order (spins opposed in 1/3 of the Gd–Gd pairs at 3.99 Å and 1/3 at 4.85 Å)", "energy_meV_per_magnetic_atom": -14.6}, {"order": "spins opposed in all of the Gd–Gd pairs at 3.99 Å and all at 4.85 Å", "energy_meV_per_magnetic_atom": -12.7}, {"order": "spins opposed in 1/3 of the Gd–Gd pairs at 3.99 Å and 2/3 at 4.85 Å", "energy_meV_per_magnetic_atom": -11.8}, {"order": "spins opposed in all of the Gd–Gd pairs at 3.99 Å and none at 4.85 Å", "energy_meV_per_magnetic_atom": -10.0}, {"order": "parallel spins", "energy_meV_per_magnetic_atom": 0}]}, "ground_state": {"method": "r²SCAN+rVV10", "program": "dft", "energy_above_hull_meV_per_atom": 0}, "notes_on_the_results": {"notes": ["By their coarse meshes of k-points, the list's energies can be several meV off.", "Spins are opposed in 1/3 of the Gd–Gd pairs at 3.99 Å and in 2/3 at 4.30 Å. The spins form alternating (012) layers, 3.5 Å apart.", "This is the lowest state found from eight collinear starts. The list's distances and energies, per Gd, are from rougher runs with fewer k-points, on the structure relaxed from parallel spins. With the full k-points, and relaxed only where that promised a gain, this state lies 15.0 meV per Gd below parallel spins. Relaxing this order promised next to no gain, so its structure is the one to which the parallel start relaxed. The list leaves out further states, from −6.1 up.", "Spin–orbit coupling takes the ground state's density of states at the Fermi level from 0.09 to 0.13 per eV per atom.", "r²SCAN+rVV10 can choose the wrong magnetic order in a metal."]}}